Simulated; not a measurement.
{"formula": "Cs2Cu(CO3)2", "space_group": "Fdd2", "property": "effective masses", "method": {"name": "r²SCAN without spin–orbit coupling or phonons, as the bare bands' conductivity masses, averaged over each edge's carriers at 300 K", "program": "The DFT code and BoltzTraP2 26.3.1"}, "notes": ["A carrier's mass is the harmonic mean over directions.", "The distance to the next band is the least at one k-point, among the states within 0.1 eV of the edge.", "The moments are held in their order, which a real crystal may have lost at 300 K. Another order, even of nearly the same energy, can halve or double a heavy mass.", "Values are capped at 50 mₑ. A heavier mass is only rough, and the interpolation's noise can make it far too light.", "Coordinates of k are in the reciprocal axes of the conventional cell.", "The remaining notes are on the crystal's structure and ground state.", "r²SCAN can choose the wrong magnetic order, or give one to a crystal that really has none."], "caution": "Some of these results are doubtful; see the notes after them.", "structure": {"cell": {"a": 12.256, "b": 17.932, "c": 6.986}, "sites": [["Cs", "16b", 0.0813, 0.2006, 0], ["Cu", "8a", 0, 0, 0.3142], ["C", "16b", 0.0889, 0.1283, 0.4902], ["O", "16b", 0.065, 0.0992, 0.6485], ["O", "16b", 0.082, 0.0911, 0.3298], ["O", "16b", 0.1196, 0.1975, 0.4729]], "relaxed_in": "r²SCAN", "starting_structure": "a guess, made by putting other elements into another crystal's structure, and relaxing or resizing it with learned potentials"}, "values": {"electron_mass_mₑ": 10, "electron_masses_by_direction_mₑ": {"along b": 4.1, "along c": 23, "along a": "over 50"}, "electron_density_of_states_mass_mₑ": 12, "effective_density_of_conduction_states_at_300_K_per_cm3": 1e+21, "conduction_bottom_at": "zone-boundary point k = (0, 1, 0)", "distance_to_the_next_conduction_band_of_its_spin_eV": 2.91, "hole_mass_mₑ": 6.9, "hole_masses_by_direction_mₑ": {"along a": 5.2, "along b": 5.3, "along c": 19}, "hole_density_of_states_mass_mₑ": 7.9, "effective_density_of_valence_states_at_300_K_per_cm3": 5.6e+20, "valence_top_at": "zone-boundary point k = (1, 0, 0)", "distance_to_the_next_valence_band_of_its_spin_eV": 0.27}, "ground_state": {"method": "r²SCAN", "program": "dft", "energy_above_hull_meV_per_atom": 0, "magnetic_order": "antiferromagnetic"}, "notes_on_the_results": {"notes": ["Electrons, whose edge lies at the zone-boundary point k = (0, 1, 0): 4.14 mₑ along b, 23.3 along c and 320 along a, with a harmonic mean of 10.4. Their density-of-states mass, with all bands and valleys, is 11.9 mₑ. At the edge's own wavevector, the next band of its spin lies 3.73 eV higher. Among the states within 0.1 eV of the edge, that vertical distance falls to about 2.91 eV.", "HSE06 puts the conduction bottom at zone-boundary point k = (1, 1, 0), so the electrons' masses may differ from these.", "HSE06 puts the valence top near k = (1, 0, 0.36), so the holes' masses may differ from these.", "The gap of these bands, 1.50 eV, is well under HSE06's, 3.62, but HSE06 can overstate the gaps of such compounds, so either may be the nearer.", "The remaining notes are on the crystal's structure and ground state.", "Without a U, the gap in r²SCAN of a compound with moments on an open d shell can be several times too narrow."], "on_the_method": {"known_error": "We have no test on magnets or on bands as narrow as its electrons' and holes', whose masses depend strongly on the functional, and whose real carriers often hop as small polarons."}}, "run_times": {"this_property": ["r²SCAN single point with band energies, 6 runs (22 atoms, 108 k-points, spin-polarised): from 26 s (bands at 6 k-points) to 3.7 min (bands at 320 k-points) on 16 vCPUs (Intel Xeon), summing to 12 min.", "BoltzTraP2, band interpolation and Boltzmann transport (22 atoms, 10 bands, 304 irreducible k-points): 6 s on 4 vCPUs (AMD EPYC).", "Together these used 3.2 vCPU-hours."]}}